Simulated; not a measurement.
{"formula": "Nb10Ga6C", "space_group": "P-31m", "property": "plasma frequency and Fermi velocity", "method": {"name": "r²SCAN", "program": "The DFT code and BoltzTraP2 26.3.1", "known_error": "In our tests on 28 metals, its plasma frequencies missed the measured ones by 13% in the median and were mostly too high, most of all in the magnets Fe and FeSn, at 1.7 and 2.6 times the measured."}, "notes": ["BoltzTraP2 interpolated the bands from 256 irreducible k-points. The sums over the Fermi surface are at 300 K, without spin–orbit coupling. The plasma frequency is Drude's, unscreened. All electrons are taken to have one mean free path λ, which isn't calculated. Correlations that make electrons heavier are left out."], "values": {"plasma_frequency_eV": 3.0, "rms_fermi_velocity_1e5_m_per_s": 2.95, "resistivity_times_mean_free_path_1e-16_ohm_m2": 18.9, "lowest_plasma_frequency_eV": 2.07, "highest_plasma_frequency_eV": 4.29, "resistivity_times_mean_free_path_along_best_axis_1e-16_ohm_m2": 10.5, "resistivity_times_mean_free_path_along_worst_axis_1e-16_ohm_m2": 31.5}, "structure": {"cell": {"a": 7.742, "c": 5.271}, "sites": [["Nb", "2c", "1/3", "2/3", 0], ["Nb", "2d", "1/3", "2/3", 0.5], ["Nb", "6k", 0.2364, 0, 0.2473], ["Ga", "6k", 0.4004, 0, 0.7462], ["C", "1a", 0, 0, 0]], "relaxed_in": "r²SCAN", "starting_structure": "a guess, made by putting other elements into another crystal's structure, and relaxing or resizing it with learned potentials"}, "ground_state": {"method": "r²SCAN", "program": "dft", "energy_above_hull_meV_per_atom": 0, "magnetic_order": "none"}, "notes_on_the_results": {"notes": ["The plasma frequency is 2.07 eV in the ab plane and 4.29 along c, with a root mean square of 3.00. On their own k-mesh, these sums have 0.63 states per eV and atom at the Fermi level.", "The resistivity times λ is 31.5 × 10⁻¹⁶ Ω m² in the ab plane and 10.5 along c, with a harmonic mean of 18.9."]}, "run_times": {"this_property": ["r²SCAN single point with band energies, 5 runs (17 atoms, 200 k-points): from 11 s (bands at 44 k-points) to 38 s (bands at 320 k-points) on 16 vCPUs (AMD EPYC), summing to 2.0 min.", "BoltzTraP2, band interpolation and Boltzmann transport, 3 runs (17 atoms): from 3 s (8 bands, 44 irreducible k-points) to 3 s (8 bands, 256 irreducible k-points) on 4 vCPUs (AMD EPYC), summing to 9 s.", "Together these used 32 vCPU-minutes."]}}